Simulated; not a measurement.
{"formula": "VRe2Se4", "space_group": "P1", "property": "Bader charges", "method": {"name": "r²SCAN, with Bader's analysis of the density", "program": "our DFT code", "known_error": "In our tests on over 100 crystals, our DFT code's and VASP's mean charges of an element differed by 0.01 e in the median, and by about 0.3 e at most, in perchlorates, where our DFT code's match a calculation with all the electrons."}, "notes": ["Sites are numbered by element in the order of the structure's list, and are given only where an element's atoms differ by 0.05 e or more.", "A Bader charge is not an oxidation state: in a salt it's usually smaller, and in an alloy it also counts how the atoms share the space.", "Our own script averages the atoms' charges, and gives any maximum of the density on a bond between two like atoms of a non-metal or metalloid to those atoms.", "The values leave out spin–orbit coupling."], "caution": "The crystal's structure or ground state is in some doubt; see the notes after the results.", "values": {"mean_charges_e": {"V": 1.25, "Re": 0.57, "Se": -0.6}, "charges_of_unlike_sites_e": {"Re1": 0.63, "Re2": 0.64, "Re3": 0.52, "Re4": 0.51, "Se1": -0.65, "Se2": -0.69, "Se3": -0.45, "Se4": -0.61, "Se5": -0.6, "Se6": -0.63, "Se7": -0.57, "Se8": -0.6}, "mean_basin_volumes_Å3": {"V": 9.4, "Re": 15.0, "Se": 27.3}}, "structure": {"cell": {"a": 6.64, "b": 6.694, "c": 6.717, "alpha": 93.59, "beta": 93.91, "gamma": 93.29}, "sites": [["V", "1a", 0, 0, 0], ["V", "1a", 0.14, 0.182, 0.6788], ["Re", "1a", 0.0416, 0.3477, 0.2076], ["Re", "1a", 0.1793, 0.5221, 0.9007], ["Re", "1a", 0.3424, 0.2076, 0.0307], ["Re", "1a", 0.8384, 0.3042, 0.8591], ["Se", "1a", 0.2037, 0.0324, 0.3221], ["Se", "1a", 0.3113, 0.8835, 0.8142], ["Se", "1a", 0.3773, 0.5428, 0.2326], ["Se", "1a", 0.4674, 0.3759, 0.7204], ["Se", "1a", 0.7134, 0.1326, 0.1702], ["Se", "1a", 0.8189, 0.9706, 0.6661], ["Se", "1a", 0.8635, 0.6355, 0.0679], ["Se", "1a", 0.9652, 0.4918, 0.5703]], "relaxed_in": "r²SCAN", "starting_structure": "a guess, made by putting other elements into another crystal's structure, and relaxing or resizing it with learned potentials"}, "ground_state": {"method": "r²SCAN", "program": "our DFT code", "energy_above_hull_meV_per_atom": 53, "magnetic_order": "none"}, "notes_on_the_results": {"notes": ["The remaining notes are on the crystal's structure and ground state.", "In r²SCAN, a gap as narrow as this crystal's is often half the real one, or less.", "Spin–orbit coupling takes the ground state's density of states at the Fermi level from 0.00 to 0.06 per eV per atom."]}, "run_times": {"this_property": ["Our DFT code, r²SCAN single point with Bader charges (14 atoms, 336 k-points): 3.0 min on 16 vCPUs (Intel Xeon)."]}}